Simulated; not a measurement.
{"series": "added HX (4.1 per nm²), on a rearranged form of amorphous SiO₂ with free OH", "what_changes": "the halogen X", "about": "These values are gathered from the members' own records, and the series may have further members that aren't given here. A pair of members is compared in the methods that have both. The methods disagree on it if two put it in opposite orders, each by more than any stated margin, and it's otherwise too close to tell if one is within that margin. Signs are counted likewise. A percentage is null where the mean size is within the margin. Agreement between methods doesn't show that they're right.", "quantities": [{"quantity": "the mean energy of HX(g) → HX(surface, split or whole), in eV", "methods_and_checks": ["r²SCAN+rVV10, on the lowest structures that a search on learned potentials and DFT's relaxations found. A mean or a change counts from the starting surface. RPBE, rev-vdW-DF2 and HSE06 are single points on the r²SCAN+rVV10 structures and lattice, and of those only rev-vdW-DF2 has dispersion. The cell keeps the untreated lattice, so a modified layer can be strained. Energies have no zero-point, thermal or spin–orbit terms, and none is a barrier. These values haven't been checked against measurements. The starting surface is a rearranged form, which a search with nothing added found below the surface as it was first made."], "members": [{"member": "F", "note": "Back bonds broken in the cell: 9. Added atoms that lie beneath a neighbour, other than H on N, O or a halogen: 1. Atoms other than H, N, O, S and halogens that lie over 1.2 Å from the starting places that they best match: 7 Si (up to 2.9 Å; 1 lifted by over 1.5 Å, and at most 2.0). Still whole: 0 of the 6 HF. New bonds among the surface's own atoms: 4 Si–O. These changes count from the rearranged start. Of the back bonds of the surface as it was first made it breaks fewer (8), so some may only undo that rearrangement. Formed, and still on the surface: 2 H₂O.", "r²SCAN+rVV10": -1.5, "RPBE": -1.2, "rev-vdW-DF2": -1.38, "HSE06": -1.37}, {"member": "Cl", "note": "Back bonds broken in the cell: 8. Added atoms that lie beneath a neighbour, other than H on N, O or a halogen: 0. Atoms other than H, N, O, S and halogens that lie over 1.2 Å from the starting places that they best match: 7 Si (up to 2.9 Å). Still whole: 2 of the 6 HCl. New bonds among the surface's own atoms: 4 Si–O. These changes count from the rearranged start. Of the back bonds of the surface as it was first made it breaks fewer (6), so some may only undo that rearrangement. Formed, and still on the surface: 1 H₂O.", "r²SCAN+rVV10": -0.96, "RPBE": -0.61, "rev-vdW-DF2": -0.89, "HSE06": -0.79}], "agreement": {"margin": 0.03, "all methods": {"on_each_member's_sign": {"agree": 2, "disagree": 0}, "on_each_pair's_order": {"agree": 1, "disagree": 0}}, "RPBE against r²SCAN+rVV10": {"on_each_member's_sign": {"agree": 2, "disagree": 0}, "on_each_pair's_order": {"agree": 1, "disagree": 0}, "mean_difference": 0.325, "mean_absolute_difference_as_percent_of_the_mean_size": 26.4, "mean_absolute_difference_in_changes_between_members_as_percent_of_their_mean_size": 9.3}, "rev-vdW-DF2 against r²SCAN+rVV10": {"on_each_member's_sign": {"agree": 2, "disagree": 0}, "on_each_pair's_order": {"agree": 1, "disagree": 0}, "mean_difference": 0.095, "mean_absolute_difference_as_percent_of_the_mean_size": 7.7, "mean_absolute_difference_in_changes_between_members_as_percent_of_their_mean_size": 9.3}, "HSE06 against r²SCAN+rVV10": {"on_each_member's_sign": {"agree": 2, "disagree": 0}, "on_each_pair's_order": {"agree": 1, "disagree": 0}, "mean_difference": 0.15, "mean_absolute_difference_as_percent_of_the_mean_size": 12.2, "mean_absolute_difference_in_changes_between_members_as_percent_of_their_mean_size": 7.4}}}, {"quantity": "the rise of the vacuum level over the slab's inside, in eV", "methods_and_checks": ["r²SCAN+rVV10, on the lowest structures that a search on learned potentials and DFT's relaxations found. A mean or a change counts from the starting surface. RPBE, rev-vdW-DF2 and HSE06 are single points on the r²SCAN+rVV10 structures and lattice, and of those only rev-vdW-DF2 has dispersion. The cell keeps the untreated lattice, so a modified layer can be strained. Energies have no zero-point, thermal or spin–orbit terms, and none is a barrier. These values haven't been checked against measurements. The starting surface is a rearranged form, which a search with nothing added found below the surface as it was first made. A rebuilt layer's shift of levels depends on the structure that its search ended in, which all the methods share. In 76 such layers a second search moved it by a mean 22% (0.24 eV) in r²SCAN+rVV10, and by up to 2 eV, with a change of sign. It moved 78 plain overlayers' shifts by a mean 4%, and seven of those by 0.05 to 0.5 eV."], "members": [{"member": "F", "r²SCAN+rVV10": -0.21, "RPBE": -0.21, "rev-vdW-DF2": -0.22, "HSE06": -0.2}, {"member": "Cl", "r²SCAN+rVV10": 0.59, "RPBE": 0.59, "rev-vdW-DF2": 0.56, "HSE06": 0.58}], "agreement": {"margin": 0.03, "all methods": {"on_each_member's_sign": {"agree": 2, "disagree": 0}, "on_each_pair's_order": {"agree": 1, "disagree": 0}}, "RPBE against r²SCAN+rVV10": {"on_each_member's_sign": {"agree": 2, "disagree": 0}, "on_each_pair's_order": {"agree": 1, "disagree": 0}, "mean_difference": 0.0, "mean_absolute_difference_as_percent_of_the_mean_size": 0.0, "mean_absolute_difference_in_changes_between_members_as_percent_of_their_mean_size": 0.0}, "rev-vdW-DF2 against r²SCAN+rVV10": {"on_each_member's_sign": {"agree": 2, "disagree": 0}, "on_each_pair's_order": {"agree": 1, "disagree": 0}, "mean_difference": -0.02, "mean_absolute_difference_as_percent_of_the_mean_size": 5.0, "mean_absolute_difference_in_changes_between_members_as_percent_of_their_mean_size": 2.5}, "HSE06 against r²SCAN+rVV10": {"on_each_member's_sign": {"agree": 2, "disagree": 0}, "on_each_pair's_order": {"agree": 1, "disagree": 0}, "mean_difference": 0.0, "mean_absolute_difference_as_percent_of_the_mean_size": 2.5, "mean_absolute_difference_in_changes_between_members_as_percent_of_their_mean_size": 2.5}}}, {"quantity": "the energy to take off SiX₄(g), in eV", "methods_and_checks": ["r²SCAN+rVV10. Each value is one local removal from the lowest structure that a search found, with ligands from within 5 Å. What stays behind was only relaxed, so a value is an upper bound, and can jump by several eV between members with the atom that was within reach and how well its hole heals. All the methods share those structures, so their agreement doesn't make such a jump a trend in etching. None has been checked against a measurement. RPBE, rev-vdW-DF2 and HSE06 are single points on the r²SCAN+rVV10 structures and lattice, and of those only rev-vdW-DF2 has dispersion. The cell keeps the untreated lattice, so a modified layer can be strained. Energies have no zero-point, thermal or spin–orbit terms, and none is a barrier."], "members": [{"member": "F", "note": "Bonds cut: 2 Si–O and 2 Si–F. It had 2 of its 4 ligands, and took 2 from other atoms. With the rest in its lowest known form it would be 4.84 eV in r²SCAN+rVV10.", "r²SCAN+rVV10": 6.26, "RPBE": 5.42, "rev-vdW-DF2": 5.82, "HSE06": 6.11}, {"member": "Cl", "note": "Bonds cut: 3 Si–O, 2 Cl–H and 1 Si–Cl. It had 1 of its 4 ligands, and took 3 from other atoms.", "r²SCAN+rVV10": 1.38, "RPBE": 0.2, "rev-vdW-DF2": 1.29, "HSE06": 0.7}], "agreement": {"margin": 0.03, "all methods": {"on_each_member's_sign": {"agree": 2, "disagree": 0}, "on_each_pair's_order": {"agree": 1, "disagree": 0}}, "RPBE against r²SCAN+rVV10": {"on_each_member's_sign": {"agree": 2, "disagree": 0}, "on_each_pair's_order": {"agree": 1, "disagree": 0}, "mean_difference": -1.01, "mean_absolute_difference_as_percent_of_the_mean_size": 26.4, "mean_absolute_difference_in_changes_between_members_as_percent_of_their_mean_size": 7.0}, "rev-vdW-DF2 against r²SCAN+rVV10": {"on_each_member's_sign": {"agree": 2, "disagree": 0}, "on_each_pair's_order": {"agree": 1, "disagree": 0}, "mean_difference": -0.265, "mean_absolute_difference_as_percent_of_the_mean_size": 6.9, "mean_absolute_difference_in_changes_between_members_as_percent_of_their_mean_size": 7.2}, "HSE06 against r²SCAN+rVV10": {"on_each_member's_sign": {"agree": 2, "disagree": 0}, "on_each_pair's_order": {"agree": 1, "disagree": 0}, "mean_difference": -0.415, "mean_absolute_difference_as_percent_of_the_mean_size": 10.9, "mean_absolute_difference_in_changes_between_members_as_percent_of_their_mean_size": 10.9}}}, {"quantity": "the energy to take off H₂O(g), in eV", "methods_and_checks": ["r²SCAN+rVV10. Each value is one local removal from the lowest structure that a search found, with ligands from within 5 Å. What stays behind was only relaxed, so a value is an upper bound, and can jump by several eV between members with the atom that was within reach and how well its hole heals. All the methods share those structures, so their agreement doesn't make such a jump a trend in etching. None has been checked against a measurement. RPBE, rev-vdW-DF2 and HSE06 are single points on the r²SCAN+rVV10 structures and lattice, and of those only rev-vdW-DF2 has dispersion. The cell keeps the untreated lattice, so a modified layer can be strained. Energies have no zero-point, thermal or spin–orbit terms, and none is a barrier."], "members": [{"member": "F", "note": "Bonds cut: none. It had 2 of its 2 ligands already.", "r²SCAN+rVV10": 0.89, "RPBE": 0.46, "rev-vdW-DF2": 0.85, "HSE06": 0.74}, {"member": "Cl", "note": "Bonds cut: 1 O–H and 1 Cl–H. It had 2 of its 2 ligands, but by the net change it left 1 of those behind, and took 1 from other atoms.", "r²SCAN+rVV10": 0.56, "RPBE": 0.15, "rev-vdW-DF2": 0.51, "HSE06": 0.33}], "agreement": {"margin": 0.03, "all methods": {"on_each_member's_sign": {"agree": 2, "disagree": 0}, "on_each_pair's_order": {"agree": 1, "disagree": 0}}, "RPBE against r²SCAN+rVV10": {"on_each_member's_sign": {"agree": 2, "disagree": 0}, "on_each_pair's_order": {"agree": 1, "disagree": 0}, "mean_difference": -0.42, "mean_absolute_difference_as_percent_of_the_mean_size": 57.9, "mean_absolute_difference_in_changes_between_members_as_percent_of_their_mean_size": 6.1}, "rev-vdW-DF2 against r²SCAN+rVV10": {"on_each_member's_sign": {"agree": 2, "disagree": 0}, "on_each_pair's_order": {"agree": 1, "disagree": 0}, "mean_difference": -0.045, "mean_absolute_difference_as_percent_of_the_mean_size": 6.2, "mean_absolute_difference_in_changes_between_members_as_percent_of_their_mean_size": 3.0}, "HSE06 against r²SCAN+rVV10": {"on_each_member's_sign": {"agree": 2, "disagree": 0}, "on_each_pair's_order": {"agree": 1, "disagree": 0}, "mean_difference": -0.19, "mean_absolute_difference_as_percent_of_the_mean_size": 26.2, "mean_absolute_difference_in_changes_between_members_as_percent_of_their_mean_size": 24.2}}}]}